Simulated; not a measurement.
{"series": "Thermal ALD from Rh(acac)3 and O3", "what_changes": "the film or its face", "about": "These values are gathered from the members' own records, and the series may have further members that aren't given here. A pair of members is compared in the methods that have both. The methods disagree on it if two put it in opposite orders, each by more than any stated margin, and it's otherwise too close to tell if one is within that margin. Signs are counted likewise. A percentage is null where the mean size is within the margin. Agreement between methods doesn't show that they're right.", "quantities": [{"quantity": "the lowest temperature at which the film grows, limited or not, in K", "methods_and_checks": ["Our own mean-field simulations of thermal ALD on one face of the film, every 25 °C from 50 to 650 °C, with rate constants from plane-wave DFT: rev-vdW-DF2's structures and vibrations, and each functional's single points. Doses are 10 Pa of the precursor for 2 s and 100 Pa of each co-reactant for 10 s. optB88-vdW is close kin to rev-vdW-DF2, and RPBE has no dispersion, which can give a molecule a false barrier to landing. The model has only the film's own surface and buries free carbon only where a quantity says so, so it can miss the decomposition that ends a real window. It assumes that by-products never return, so that an uphill cycle can run, that a dose of Si or B limits itself, and that just one layer of a compound film can react in a cycle, and mixes freely. It also assumes that H and a co-reactant's own species don't crowd the precursor's, though in DFT's layers they do. Many windows rest on that, so a note gives rev-vdW-DF2's value with shared crowding where it differs. Each cycle has its own list of steps, whose choice can change a carbon-bearing precursor's growth hundreds of times, and decide whether there is any. A full layer can jam, since a step's products need their whole size in it, which can give a false lack of growth. Growth can be very sensitive to those sizes: making one residue 7% smaller cut one cycle's a hundredfold, and giving fragments that differ only in H their own sizes, in place of one, moved some onsets by over 200 K, in several functionals alike. Growth counts as the film's where it's near its composition, the precursor doesn't go on depositing with its residues, and no one foreign solid stays favoured, with over one atom a nm² of its foreign elements on the face, through all the doses (in unlimited growth, the precursor's) of the last cycle, or of most of the last ones where they swing. One usually is after some dose, so a real film may be impure. Growth doesn't count as self-limited where a longer dose of the precursor, or of a co-reactant with Al or Zn, was found to raise the deposit steeply, to several layers. All four functionals put every checked deposition from a halide, a carbonyl or RuO4 too far uphill, by about half of its enthalpy's mean size, so a lack of growth, or etching, may be false even where they agree. This model missed our pass mark against published processes (70% of each outcome right, and temperatures within 50 K, better than guessing their median and 75% in order). So did an earlier version, whose cases guided its changes. It ran at its own doses, on flat faces, and is fitted to no case, but wasn't built blind to any. Growth counted, self-limited or not, at any temperature that the paper tried, unless one foreign solid stayed favoured. The figures are rev-vdW-DF2's. Its new cases are too few for a pass. Of 6 processes that grew the metal, it grew it in 3, but all of those are just old cases with one more dose. In 6 that grew an oxide or a nitride, it grew no metal, but nothing else either. For 7 precursors, its temperatures of decomposition were a mean 219 K from the published ones (42% of the absolute temperature; +162 K with its sign), or 120 K (23%; +40 K) if their carbon can become graphite, against 85 K for guessing their median. Many of the published ones are only upper bounds, and one is disputed. On the old cases, which are no test of the changes, it grew the metal in 19 of the 24 that did (RPBE in 4, and rev-vdW-DF2 in 2 if every adsorbate crowds every other), and wrongly in 3 of the 11 that didn't. It was off by 78 K (16%; +58 K) in 18 lowest reported temperatures of growth, against 47 K for guessing, and by 267 K (50%; +255 K) in 8 of decomposition, or 126 K (24%; +37 K) with graphite, against 86 K. Temperatures outside 50 to 650 °C count as those ends, and without graphite 9 of the 15 precursors didn't decompose below 650 °C. Most of the processes that grew the metal burn the ligands of Ru, Rh or Ir, and none confirms the model's growth from a chloride, or of a silicide or an aluminide. The model also missed our pass mark on published processes for Co, Cu, Ni, Pt, W and four nitrides, with no silicide or aluminide among them. They were listed beforehand, but the model was then changed after runs on closely related cycles, and a few weren't calculated. In rev-vdW-DF2 it grew the metal in 13 of 15 that did (7 if every adsorbate crowds every other, and 4 in RPBE), though two of those were only a Cu precursor's own decomposition. The count stayed at 13 until more of nitrogen's steps were added, which made it 14, but that came after these results had been seen, so the gain is no test. It grew the metal in just 2 of 12 more that had been set aside as poorer tests. It grew a conducting nitride in 2 of 10 that did, and only from 450 °C. Of 28 that gave an oxide, another nitride or nothing, it wrongly grew the conductor in 11 (4 with that crowding), and nothing in 14. With O₂ or O₃ as the only co-reactant, all 12 processes of Co, Cu, Ni and W really gave oxides, but it gave the metal in 7. It was off by a mean 122 K (23% of the absolute temperature; +89 K with its sign) in 11 lowest reported temperatures of growth, most of all on the nitrides, against 79 K for guessing their median. In 11 temperatures of decomposition, many only bounds and none on Cu or Ni, it was off by 264 K (51%; +264 K), or 135 K (26%; +84 K) with graphite, against 66 K. Those figures count as 650 °C the 2 that didn't grow below that, and the 7 that didn't decompose (1 with graphite)."], "members": [{"member": "Rh(100)", "note": "None up to 923 K in RPBE. With shared crowding, 848 K. The cycles already deposit from 398 K in rev-vdW-DF2 (solid RhO2), and only the favouring of that solid keeps this from counting. How much of it would form wasn't calculated. At 275 °C rev-vdW-DF2 favours solid C after Rh(acac)3, by 0.67 eV an atom; and RhO2 after O3, by 0.46 eV an atom. The model keeps such atoms on top, for another dose to remove, so a real film may be less pure, or that solid. The precursor's carbon has no sink in the model's main runs, so any that stays shuts the face, and limits the growth by assumption. A lack of deposition by the precursor alone, or a window's upper end, is therefore no sign that it's stable. In the other limit, if its carbon can also become graphite with no barrier, which may be too easy, the precursor alone first goes on depositing at 225 °C in rev-vdW-DF2. Only bare C atoms and chains become graphite, so any other fragments can jam the face, and delay that by over 100 K. RhO2 leaves as fast as its vapour pressure in the model allows at 350 to 450 °C in RPBE. That rate is an upper bound, and the pressure can be several powers of ten off, so any etching, onset or end of growth there is unsure. Up to 400 °C the film is etched as RhO2 in only some functionals (375 to 400 °C in RPBE), so that may be their error. At 375 °C that gas's vapour pressure is about 1e-17 Pa in rev-vdW-DF2, 1e-23 Pa in r²SCAN+rVV10, 1e-18 Pa in optB88-vdW and 1e-5 Pa in RPBE. Near or below the simulated amounts of O*, DFT's layers rebuild the face or react, so their saturation is unsure, and a real face may go on reacting.", "rev-vdW-DF2": 423.0, "r²SCAN+rVV10": 423.0, "optB88-vdW": 423.0}, {"member": "Rh(111)", "note": "None up to 923 K in RPBE. With shared crowding, none. The cycles already deposit from 423 K in rev-vdW-DF2 (solid RhO2) and 423 K in optB88-vdW (solid RhO2), and only the favouring of that solid keeps this from counting. How much of it would form wasn't calculated. At 300 °C rev-vdW-DF2 favours solid C after Rh(acac)3, by 0.93 eV an atom; and RhO2 after O3, by 1.18 eV an atom. The model keeps such atoms on top, for another dose to remove, so a real film may be less pure, or that solid. The precursor's carbon has no sink in the model's main runs, so any that stays shuts the face, and limits the growth by assumption. A lack of deposition by the precursor alone, or a window's upper end, is therefore no sign that it's stable. In the other limit, if its carbon can also become graphite with no barrier, which may be too easy, the precursor alone first goes on depositing at 225 °C in rev-vdW-DF2. Only bare C atoms and chains become graphite, so any other fragments can jam the face, and delay that by over 100 K. RhO2 leaves as fast as its vapour pressure in the model allows at 350 °C in RPBE. That rate is an upper bound, and the pressure can be several powers of ten off, so any etching, onset or end of growth there is unsure.", "rev-vdW-DF2": 448.0, "r²SCAN+rVV10": 473.0, "optB88-vdW": 448.0}, {"member": "Rh(211)", "note": "None up to 923 K in RPBE. With shared crowding, 923 K. At 250 °C rev-vdW-DF2 favours solid C after Rh(acac)3, by 0.64 eV an atom; and RhO2 after O3, by 1.06 eV an atom. The model keeps such atoms on top, for another dose to remove, so a real film may be less pure, or that solid. In the model all sites are alike, and each fragment and top has the best place that was found, so on this face every site can act as the step's edge, and the terraces have no paths of their own. The precursor's carbon has no sink in the model's main runs, so any that stays shuts the face, and limits the growth by assumption. A lack of deposition by the precursor alone, or a window's upper end, is therefore no sign that it's stable. In the other limit, if its carbon can also become graphite with no barrier, which may be too easy, the precursor alone first goes on depositing at 200 °C in rev-vdW-DF2. Only bare C atoms and chains become graphite, so any other fragments can jam the face, and delay that by over 100 K. RhO2 leaves as fast as its vapour pressure in the model allows at 375 to 650 °C in RPBE. That rate is an upper bound, and the pressure can be several powers of ten off, so any etching, onset or end of growth there is unsure. At 150 °C in r²SCAN+rVV10 the cycles don't settle, but swing, and their mean is given. Such swings need the model's uniform layer, and may not be real. Up to 400 °C the film is etched as RhO2 in only some functionals (375 to 400 °C in RPBE), so that may be their error. At 375 °C that gas's vapour pressure is about 1e-17 Pa in rev-vdW-DF2, 1e-23 Pa in r²SCAN+rVV10, 1e-18 Pa in optB88-vdW and 1e-5 Pa in RPBE. In rev-vdW-DF2 at 50 to 225 and 325 to 650 °C the cycles leave over 1.5 units of adsorbed oxide on each nm². It's crowded by its footprint, a rough rule on which the growth can depend strongly. Near or below the simulated amounts of C* and O*, DFT's layers rebuild the face or react, so their saturation is unsure, and a real face may go on reacting.", "rev-vdW-DF2": 373.0, "r²SCAN+rVV10": 448.0, "optB88-vdW": 373.0}], "agreement": {"margin": 25.0, "all methods": {"on_each_member's_sign": {"agree": 3, "disagree": 0}, "on_each_pair's_order": {"agree": 0, "disagree": 0, "too_close_to_tell": 3}}, "r²SCAN+rVV10 against rev-vdW-DF2": {"on_each_member's_sign": {"agree": 3, "disagree": 0}, "on_each_pair's_order": {"agree": 0, "disagree": 0, "too_close_to_tell": 3}, "mean_difference": 33.3, "mean_absolute_difference_as_percent_of_the_mean_size": 8.0, "mean_absolute_difference_in_changes_between_members_as_percent_of_their_mean_size": 100.0}, "optB88-vdW against rev-vdW-DF2": {"on_each_member's_sign": {"agree": 3, "disagree": 0}, "on_each_pair's_order": {"agree": 2, "disagree": 0, "too_close_to_tell": 1}, "mean_difference": 0.0, "mean_absolute_difference_as_percent_of_the_mean_size": 0.0, "mean_absolute_difference_in_changes_between_members_as_percent_of_their_mean_size": 0.0}}}, {"quantity": "the lowest temperature at which one dose of the precursor by itself leaves a C atom a nm² in broken ligands, in K", "methods_and_checks": ["Our own mean-field simulations of thermal ALD on one face of the film, every 25 °C from 50 to 650 °C, with rate constants from plane-wave DFT: rev-vdW-DF2's structures and vibrations, and each functional's single points. Doses are 10 Pa of the precursor for 2 s and 100 Pa of each co-reactant for 10 s. optB88-vdW is close kin to rev-vdW-DF2, and RPBE has no dispersion, which can give a molecule a false barrier to landing. The model has only the film's own surface and buries free carbon only where a quantity says so, so it can miss the decomposition that ends a real window. It assumes that by-products never return, so that an uphill cycle can run, that a dose of Si or B limits itself, and that just one layer of a compound film can react in a cycle, and mixes freely. It also assumes that H and a co-reactant's own species don't crowd the precursor's, though in DFT's layers they do. Many windows rest on that, so a note gives rev-vdW-DF2's value with shared crowding where it differs. Each cycle has its own list of steps, whose choice can change a carbon-bearing precursor's growth hundreds of times, and decide whether there is any. A full layer can jam, since a step's products need their whole size in it, which can give a false lack of growth. Growth can be very sensitive to those sizes: making one residue 7% smaller cut one cycle's a hundredfold, and giving fragments that differ only in H their own sizes, in place of one, moved some onsets by over 200 K, in several functionals alike. Growth counts as the film's where it's near its composition, the precursor doesn't go on depositing with its residues, and no one foreign solid stays favoured, with over one atom a nm² of its foreign elements on the face, through all the doses (in unlimited growth, the precursor's) of the last cycle, or of most of the last ones where they swing. One usually is after some dose, so a real film may be impure. Growth doesn't count as self-limited where a longer dose of the precursor, or of a co-reactant with Al or Zn, was found to raise the deposit steeply, to several layers. All four functionals put every checked deposition from a halide, a carbonyl or RuO4 too far uphill, by about half of its enthalpy's mean size, so a lack of growth, or etching, may be false even where they agree. This model missed our pass mark against published processes (70% of each outcome right, and temperatures within 50 K, better than guessing their median and 75% in order). So did an earlier version, whose cases guided its changes. It ran at its own doses, on flat faces, and is fitted to no case, but wasn't built blind to any. Growth counted, self-limited or not, at any temperature that the paper tried, unless one foreign solid stayed favoured. The figures are rev-vdW-DF2's. Its new cases are too few for a pass. Of 6 processes that grew the metal, it grew it in 3, but all of those are just old cases with one more dose. In 6 that grew an oxide or a nitride, it grew no metal, but nothing else either. For 7 precursors, its temperatures of decomposition were a mean 219 K from the published ones (42% of the absolute temperature; +162 K with its sign), or 120 K (23%; +40 K) if their carbon can become graphite, against 85 K for guessing their median. Many of the published ones are only upper bounds, and one is disputed. On the old cases, which are no test of the changes, it grew the metal in 19 of the 24 that did (RPBE in 4, and rev-vdW-DF2 in 2 if every adsorbate crowds every other), and wrongly in 3 of the 11 that didn't. It was off by 78 K (16%; +58 K) in 18 lowest reported temperatures of growth, against 47 K for guessing, and by 267 K (50%; +255 K) in 8 of decomposition, or 126 K (24%; +37 K) with graphite, against 86 K. Temperatures outside 50 to 650 °C count as those ends, and without graphite 9 of the 15 precursors didn't decompose below 650 °C. Most of the processes that grew the metal burn the ligands of Ru, Rh or Ir, and none confirms the model's growth from a chloride, or of a silicide or an aluminide. The model also missed our pass mark on published processes for Co, Cu, Ni, Pt, W and four nitrides, with no silicide or aluminide among them. They were listed beforehand, but the model was then changed after runs on closely related cycles, and a few weren't calculated. In rev-vdW-DF2 it grew the metal in 13 of 15 that did (7 if every adsorbate crowds every other, and 4 in RPBE), though two of those were only a Cu precursor's own decomposition. The count stayed at 13 until more of nitrogen's steps were added, which made it 14, but that came after these results had been seen, so the gain is no test. It grew the metal in just 2 of 12 more that had been set aside as poorer tests. It grew a conducting nitride in 2 of 10 that did, and only from 450 °C. Of 28 that gave an oxide, another nitride or nothing, it wrongly grew the conductor in 11 (4 with that crowding), and nothing in 14. With O₂ or O₃ as the only co-reactant, all 12 processes of Co, Cu, Ni and W really gave oxides, but it gave the metal in 7. It was off by a mean 122 K (23% of the absolute temperature; +89 K with its sign) in 11 lowest reported temperatures of growth, most of all on the nitrides, against 79 K for guessing their median. In 11 temperatures of decomposition, many only bounds and none on Cu or Ni, it was off by 264 K (51%; +264 K), or 135 K (26%; +84 K) with graphite, against 66 K. Those figures count as 650 °C the 2 that didn't grow below that, and the 7 that didn't decompose (1 with graphite)."], "members": [{"member": "Rh(100)", "note": "None up to 923 K in RPBE. Perhaps lower in rev-vdW-DF2, r²SCAN+rVV10 and optB88-vdW. The precursor's carbon has no sink in the model's main runs, so any that stays shuts the face, and limits the growth by assumption. A lack of deposition by the precursor alone, or a window's upper end, is therefore no sign that it's stable. In the other limit, if its carbon can also become graphite with no barrier, which may be too easy, the precursor alone first goes on depositing at 225 °C in rev-vdW-DF2. Only bare C atoms and chains become graphite, so any other fragments can jam the face, and delay that by over 100 K. Near or below the simulated amounts of O*, DFT's layers rebuild the face or react, so their saturation is unsure, and a real face may go on reacting.", "rev-vdW-DF2": 323.0, "r²SCAN+rVV10": 323.0, "optB88-vdW": 323.0}, {"member": "Rh(111)", "note": "None up to 923 K in RPBE. Perhaps lower in rev-vdW-DF2, r²SCAN+rVV10 and optB88-vdW. The precursor's carbon has no sink in the model's main runs, so any that stays shuts the face, and limits the growth by assumption. A lack of deposition by the precursor alone, or a window's upper end, is therefore no sign that it's stable. In the other limit, if its carbon can also become graphite with no barrier, which may be too easy, the precursor alone first goes on depositing at 225 °C in rev-vdW-DF2. Only bare C atoms and chains become graphite, so any other fragments can jam the face, and delay that by over 100 K.", "rev-vdW-DF2": 323.0, "r²SCAN+rVV10": 323.0, "optB88-vdW": 323.0}, {"member": "Rh(211)", "note": "None up to 923 K in RPBE. Perhaps lower in rev-vdW-DF2, r²SCAN+rVV10 and optB88-vdW. In the model all sites are alike, and each fragment and top has the best place that was found, so on this face every site can act as the step's edge, and the terraces have no paths of their own. The precursor's carbon has no sink in the model's main runs, so any that stays shuts the face, and limits the growth by assumption. A lack of deposition by the precursor alone, or a window's upper end, is therefore no sign that it's stable. In the other limit, if its carbon can also become graphite with no barrier, which may be too easy, the precursor alone first goes on depositing at 200 °C in rev-vdW-DF2. Only bare C atoms and chains become graphite, so any other fragments can jam the face, and delay that by over 100 K. Near or below the simulated amounts of C* and O*, DFT's layers rebuild the face or react, so their saturation is unsure, and a real face may go on reacting.", "rev-vdW-DF2": 323.0, "r²SCAN+rVV10": 323.0, "optB88-vdW": 323.0}], "agreement": {"margin": 25.0, "all methods": {"on_each_member's_sign": {"agree": 3, "disagree": 0}, "on_each_pair's_order": {"agree": 0, "disagree": 0, "too_close_to_tell": 3}}, "r²SCAN+rVV10 against rev-vdW-DF2": {"on_each_member's_sign": {"agree": 3, "disagree": 0}, "on_each_pair's_order": {"agree": 0, "disagree": 0, "too_close_to_tell": 3}, "mean_difference": 0.0, "mean_absolute_difference_as_percent_of_the_mean_size": 0.0, "mean_absolute_difference_in_changes_between_members_as_percent_of_their_mean_size": null}, "optB88-vdW against rev-vdW-DF2": {"on_each_member's_sign": {"agree": 3, "disagree": 0}, "on_each_pair's_order": {"agree": 0, "disagree": 0, "too_close_to_tell": 3}, "mean_difference": 0.0, "mean_absolute_difference_as_percent_of_the_mean_size": 0.0, "mean_absolute_difference_in_changes_between_members_as_percent_of_their_mean_size": null}}}, {"quantity": "the lowest temperature at which the precursor by itself goes on depositing if its carbon can also become graphite with no barrier, in K", "methods_and_checks": ["Our own mean-field simulations of thermal ALD on one face of the film, every 25 °C from 50 to 650 °C, with rate constants from plane-wave DFT: rev-vdW-DF2's structures and vibrations, and each functional's single points. Doses are 10 Pa of the precursor for 2 s and 100 Pa of each co-reactant for 10 s. optB88-vdW is close kin to rev-vdW-DF2, and RPBE has no dispersion, which can give a molecule a false barrier to landing. The model has only the film's own surface and buries free carbon only where a quantity says so, so it can miss the decomposition that ends a real window. It assumes that by-products never return, so that an uphill cycle can run, that a dose of Si or B limits itself, and that just one layer of a compound film can react in a cycle, and mixes freely. It also assumes that H and a co-reactant's own species don't crowd the precursor's, though in DFT's layers they do. Many windows rest on that, so a note gives rev-vdW-DF2's value with shared crowding where it differs. Each cycle has its own list of steps, whose choice can change a carbon-bearing precursor's growth hundreds of times, and decide whether there is any. A full layer can jam, since a step's products need their whole size in it, which can give a false lack of growth. Growth can be very sensitive to those sizes: making one residue 7% smaller cut one cycle's a hundredfold, and giving fragments that differ only in H their own sizes, in place of one, moved some onsets by over 200 K, in several functionals alike. Growth counts as the film's where it's near its composition, the precursor doesn't go on depositing with its residues, and no one foreign solid stays favoured, with over one atom a nm² of its foreign elements on the face, through all the doses (in unlimited growth, the precursor's) of the last cycle, or of most of the last ones where they swing. One usually is after some dose, so a real film may be impure. Growth doesn't count as self-limited where a longer dose of the precursor, or of a co-reactant with Al or Zn, was found to raise the deposit steeply, to several layers. All four functionals put every checked deposition from a halide, a carbonyl or RuO4 too far uphill, by about half of its enthalpy's mean size, so a lack of growth, or etching, may be false even where they agree. This model missed our pass mark against published processes (70% of each outcome right, and temperatures within 50 K, better than guessing their median and 75% in order). So did an earlier version, whose cases guided its changes. It ran at its own doses, on flat faces, and is fitted to no case, but wasn't built blind to any. Growth counted, self-limited or not, at any temperature that the paper tried, unless one foreign solid stayed favoured. The figures are rev-vdW-DF2's. Its new cases are too few for a pass. Of 6 processes that grew the metal, it grew it in 3, but all of those are just old cases with one more dose. In 6 that grew an oxide or a nitride, it grew no metal, but nothing else either. For 7 precursors, its temperatures of decomposition were a mean 219 K from the published ones (42% of the absolute temperature; +162 K with its sign), or 120 K (23%; +40 K) if their carbon can become graphite, against 85 K for guessing their median. Many of the published ones are only upper bounds, and one is disputed. On the old cases, which are no test of the changes, it grew the metal in 19 of the 24 that did (RPBE in 4, and rev-vdW-DF2 in 2 if every adsorbate crowds every other), and wrongly in 3 of the 11 that didn't. It was off by 78 K (16%; +58 K) in 18 lowest reported temperatures of growth, against 47 K for guessing, and by 267 K (50%; +255 K) in 8 of decomposition, or 126 K (24%; +37 K) with graphite, against 86 K. Temperatures outside 50 to 650 °C count as those ends, and without graphite 9 of the 15 precursors didn't decompose below 650 °C. Most of the processes that grew the metal burn the ligands of Ru, Rh or Ir, and none confirms the model's growth from a chloride, or of a silicide or an aluminide. The model also missed our pass mark on published processes for Co, Cu, Ni, Pt, W and four nitrides, with no silicide or aluminide among them. They were listed beforehand, but the model was then changed after runs on closely related cycles, and a few weren't calculated. In rev-vdW-DF2 it grew the metal in 13 of 15 that did (7 if every adsorbate crowds every other, and 4 in RPBE), though two of those were only a Cu precursor's own decomposition. The count stayed at 13 until more of nitrogen's steps were added, which made it 14, but that came after these results had been seen, so the gain is no test. It grew the metal in just 2 of 12 more that had been set aside as poorer tests. It grew a conducting nitride in 2 of 10 that did, and only from 450 °C. Of 28 that gave an oxide, another nitride or nothing, it wrongly grew the conductor in 11 (4 with that crowding), and nothing in 14. With O₂ or O₃ as the only co-reactant, all 12 processes of Co, Cu, Ni and W really gave oxides, but it gave the metal in 7. It was off by a mean 122 K (23% of the absolute temperature; +89 K with its sign) in 11 lowest reported temperatures of growth, most of all on the nitrides, against 79 K for guessing their median. In 11 temperatures of decomposition, many only bounds and none on Cu or Ni, it was off by 264 K (51%; +264 K), or 135 K (26%; +84 K) with graphite, against 66 K. Those figures count as 650 °C the 2 that didn't grow below that, and the 7 that didn't decompose (1 with graphite)."], "members": [{"member": "Rh(100)", "note": "No temperature can be given in RPBE. The precursor's carbon has no sink in the model's main runs, so any that stays shuts the face, and limits the growth by assumption. A lack of deposition by the precursor alone, or a window's upper end, is therefore no sign that it's stable. In the other limit, if its carbon can also become graphite with no barrier, which may be too easy, the precursor alone first goes on depositing at 225 °C in rev-vdW-DF2. Only bare C atoms and chains become graphite, so any other fragments can jam the face, and delay that by over 100 K. Near or below the simulated amounts of O*, DFT's layers rebuild the face or react, so their saturation is unsure, and a real face may go on reacting.", "rev-vdW-DF2": 498.0, "r²SCAN+rVV10": 523.0, "optB88-vdW": 473.0}, {"member": "Rh(111)", "note": "No temperature can be given in RPBE. The precursor's carbon has no sink in the model's main runs, so any that stays shuts the face, and limits the growth by assumption. A lack of deposition by the precursor alone, or a window's upper end, is therefore no sign that it's stable. In the other limit, if its carbon can also become graphite with no barrier, which may be too easy, the precursor alone first goes on depositing at 225 °C in rev-vdW-DF2. Only bare C atoms and chains become graphite, so any other fragments can jam the face, and delay that by over 100 K.", "rev-vdW-DF2": 498.0, "r²SCAN+rVV10": 498.0, "optB88-vdW": 473.0}, {"member": "Rh(211)", "note": "No temperature can be given in RPBE. In the model all sites are alike, and each fragment and top has the best place that was found, so on this face every site can act as the step's edge, and the terraces have no paths of their own. The precursor's carbon has no sink in the model's main runs, so any that stays shuts the face, and limits the growth by assumption. A lack of deposition by the precursor alone, or a window's upper end, is therefore no sign that it's stable. In the other limit, if its carbon can also become graphite with no barrier, which may be too easy, the precursor alone first goes on depositing at 200 °C in rev-vdW-DF2. Only bare C atoms and chains become graphite, so any other fragments can jam the face, and delay that by over 100 K. Near or below the simulated amounts of C* and O*, DFT's layers rebuild the face or react, so their saturation is unsure, and a real face may go on reacting.", "rev-vdW-DF2": 473.0, "r²SCAN+rVV10": 523.0, "optB88-vdW": 473.0}], "agreement": {"margin": 25.0, "all methods": {"on_each_member's_sign": {"agree": 3, "disagree": 0}, "on_each_pair's_order": {"agree": 0, "disagree": 0, "too_close_to_tell": 3}}, "r²SCAN+rVV10 against rev-vdW-DF2": {"on_each_member's_sign": {"agree": 3, "disagree": 0}, "on_each_pair's_order": {"agree": 0, "disagree": 0, "too_close_to_tell": 3}, "mean_difference": 25.0, "mean_absolute_difference_as_percent_of_the_mean_size": 5.1, "mean_absolute_difference_in_changes_between_members_as_percent_of_their_mean_size": null}, "optB88-vdW against rev-vdW-DF2": {"on_each_member's_sign": {"agree": 3, "disagree": 0}, "on_each_pair's_order": {"agree": 0, "disagree": 0, "too_close_to_tell": 3}, "mean_difference": -16.7, "mean_absolute_difference_as_percent_of_the_mean_size": 3.4, "mean_absolute_difference_in_changes_between_members_as_percent_of_their_mean_size": null}}}, {"quantity": "the width of the film's window of self-limited growth up to 400 °C, in K (25 for each temperature in it)", "methods_and_checks": ["Our own mean-field simulations of thermal ALD on one face of the film, every 25 °C from 50 to 650 °C, with rate constants from plane-wave DFT: rev-vdW-DF2's structures and vibrations, and each functional's single points. Doses are 10 Pa of the precursor for 2 s and 100 Pa of each co-reactant for 10 s. optB88-vdW is close kin to rev-vdW-DF2, and RPBE has no dispersion, which can give a molecule a false barrier to landing. The model has only the film's own surface and buries free carbon only where a quantity says so, so it can miss the decomposition that ends a real window. It assumes that by-products never return, so that an uphill cycle can run, that a dose of Si or B limits itself, and that just one layer of a compound film can react in a cycle, and mixes freely. It also assumes that H and a co-reactant's own species don't crowd the precursor's, though in DFT's layers they do. Many windows rest on that, so a note gives rev-vdW-DF2's value with shared crowding where it differs. Each cycle has its own list of steps, whose choice can change a carbon-bearing precursor's growth hundreds of times, and decide whether there is any. A full layer can jam, since a step's products need their whole size in it, which can give a false lack of growth. Growth can be very sensitive to those sizes: making one residue 7% smaller cut one cycle's a hundredfold, and giving fragments that differ only in H their own sizes, in place of one, moved some onsets by over 200 K, in several functionals alike. Growth counts as the film's where it's near its composition, the precursor doesn't go on depositing with its residues, and no one foreign solid stays favoured, with over one atom a nm² of its foreign elements on the face, through all the doses (in unlimited growth, the precursor's) of the last cycle, or of most of the last ones where they swing. One usually is after some dose, so a real film may be impure. Growth doesn't count as self-limited where a longer dose of the precursor, or of a co-reactant with Al or Zn, was found to raise the deposit steeply, to several layers. All four functionals put every checked deposition from a halide, a carbonyl or RuO4 too far uphill, by about half of its enthalpy's mean size, so a lack of growth, or etching, may be false even where they agree. This model missed our pass mark against published processes (70% of each outcome right, and temperatures within 50 K, better than guessing their median and 75% in order). So did an earlier version, whose cases guided its changes. It ran at its own doses, on flat faces, and is fitted to no case, but wasn't built blind to any. Growth counted, self-limited or not, at any temperature that the paper tried, unless one foreign solid stayed favoured. The figures are rev-vdW-DF2's. Its new cases are too few for a pass. Of 6 processes that grew the metal, it grew it in 3, but all of those are just old cases with one more dose. In 6 that grew an oxide or a nitride, it grew no metal, but nothing else either. For 7 precursors, its temperatures of decomposition were a mean 219 K from the published ones (42% of the absolute temperature; +162 K with its sign), or 120 K (23%; +40 K) if their carbon can become graphite, against 85 K for guessing their median. Many of the published ones are only upper bounds, and one is disputed. On the old cases, which are no test of the changes, it grew the metal in 19 of the 24 that did (RPBE in 4, and rev-vdW-DF2 in 2 if every adsorbate crowds every other), and wrongly in 3 of the 11 that didn't. It was off by 78 K (16%; +58 K) in 18 lowest reported temperatures of growth, against 47 K for guessing, and by 267 K (50%; +255 K) in 8 of decomposition, or 126 K (24%; +37 K) with graphite, against 86 K. Temperatures outside 50 to 650 °C count as those ends, and without graphite 9 of the 15 precursors didn't decompose below 650 °C. Most of the processes that grew the metal burn the ligands of Ru, Rh or Ir, and none confirms the model's growth from a chloride, or of a silicide or an aluminide. The model also missed our pass mark on published processes for Co, Cu, Ni, Pt, W and four nitrides, with no silicide or aluminide among them. They were listed beforehand, but the model was then changed after runs on closely related cycles, and a few weren't calculated. In rev-vdW-DF2 it grew the metal in 13 of 15 that did (7 if every adsorbate crowds every other, and 4 in RPBE), though two of those were only a Cu precursor's own decomposition. The count stayed at 13 until more of nitrogen's steps were added, which made it 14, but that came after these results had been seen, so the gain is no test. It grew the metal in just 2 of 12 more that had been set aside as poorer tests. It grew a conducting nitride in 2 of 10 that did, and only from 450 °C. Of 28 that gave an oxide, another nitride or nothing, it wrongly grew the conductor in 11 (4 with that crowding), and nothing in 14. With O₂ or O₃ as the only co-reactant, all 12 processes of Co, Cu, Ni and W really gave oxides, but it gave the metal in 7. It was off by a mean 122 K (23% of the absolute temperature; +89 K with its sign) in 11 lowest reported temperatures of growth, most of all on the nitrides, against 79 K for guessing their median. In 11 temperatures of decomposition, many only bounds and none on Cu or Ni, it was off by 264 K (51%; +264 K), or 135 K (26%; +84 K) with graphite, against 66 K. Those figures count as 650 °C the 2 that didn't grow below that, and the 7 that didn't decompose (1 with graphite)."], "members": [{"member": "Rh(100)", "note": "With shared crowding, 0 K. The precursor's own deposition leaves 75 K of rev-vdW-DF2's window if its carbon can also become graphite with no barrier. At 275 °C rev-vdW-DF2 favours solid C after Rh(acac)3, by 0.67 eV an atom; and RhO2 after O3, by 0.46 eV an atom. The model keeps such atoms on top, for another dose to remove, so a real film may be less pure, or that solid. The precursor's carbon has no sink in the model's main runs, so any that stays shuts the face, and limits the growth by assumption. A lack of deposition by the precursor alone, or a window's upper end, is therefore no sign that it's stable. In the other limit, if its carbon can also become graphite with no barrier, which may be too easy, the precursor alone first goes on depositing at 225 °C in rev-vdW-DF2. Only bare C atoms and chains become graphite, so any other fragments can jam the face, and delay that by over 100 K. RhO2 leaves as fast as its vapour pressure in the model allows at 350 to 450 °C in RPBE. That rate is an upper bound, and the pressure can be several powers of ten off, so any etching, onset or end of growth there is unsure. Up to 400 °C the film is etched as RhO2 in only some functionals (375 to 400 °C in RPBE), so that may be their error. At 375 °C that gas's vapour pressure is about 1e-17 Pa in rev-vdW-DF2, 1e-23 Pa in r²SCAN+rVV10, 1e-18 Pa in optB88-vdW and 1e-5 Pa in RPBE. Near or below the simulated amounts of O*, DFT's layers rebuild the face or react, so their saturation is unsure, and a real face may go on reacting.", "rev-vdW-DF2": 275.0, "r²SCAN+rVV10": 275.0, "optB88-vdW": 275.0, "RPBE": 0.0}, {"member": "Rh(111)", "note": "With shared crowding, 0 K. The precursor's own deposition leaves 50 K of rev-vdW-DF2's window if its carbon can also become graphite with no barrier. At 300 °C rev-vdW-DF2 favours solid C after Rh(acac)3, by 0.93 eV an atom; and RhO2 after O3, by 1.18 eV an atom. The model keeps such atoms on top, for another dose to remove, so a real film may be less pure, or that solid. The precursor's carbon has no sink in the model's main runs, so any that stays shuts the face, and limits the growth by assumption. A lack of deposition by the precursor alone, or a window's upper end, is therefore no sign that it's stable. In the other limit, if its carbon can also become graphite with no barrier, which may be too easy, the precursor alone first goes on depositing at 225 °C in rev-vdW-DF2. Only bare C atoms and chains become graphite, so any other fragments can jam the face, and delay that by over 100 K. RhO2 leaves as fast as its vapour pressure in the model allows at 350 °C in RPBE. That rate is an upper bound, and the pressure can be several powers of ten off, so any etching, onset or end of growth there is unsure.", "rev-vdW-DF2": 250.0, "r²SCAN+rVV10": 225.0, "optB88-vdW": 250.0, "RPBE": 0.0}, {"member": "Rh(211)", "note": "With shared crowding, 0 K. The precursor's own deposition leaves 125 K of rev-vdW-DF2's window if its carbon can also become graphite with no barrier. At 250 °C rev-vdW-DF2 favours solid C after Rh(acac)3, by 0.64 eV an atom; and RhO2 after O3, by 1.06 eV an atom. The model keeps such atoms on top, for another dose to remove, so a real film may be less pure, or that solid. In the model all sites are alike, and each fragment and top has the best place that was found, so on this face every site can act as the step's edge, and the terraces have no paths of their own. The precursor's carbon has no sink in the model's main runs, so any that stays shuts the face, and limits the growth by assumption. A lack of deposition by the precursor alone, or a window's upper end, is therefore no sign that it's stable. In the other limit, if its carbon can also become graphite with no barrier, which may be too easy, the precursor alone first goes on depositing at 200 °C in rev-vdW-DF2. Only bare C atoms and chains become graphite, so any other fragments can jam the face, and delay that by over 100 K. RhO2 leaves as fast as its vapour pressure in the model allows at 375 to 650 °C in RPBE. That rate is an upper bound, and the pressure can be several powers of ten off, so any etching, onset or end of growth there is unsure. At 150 °C in r²SCAN+rVV10 the cycles don't settle, but swing, and their mean is given. Such swings need the model's uniform layer, and may not be real. Up to 400 °C the film is etched as RhO2 in only some functionals (375 to 400 °C in RPBE), so that may be their error. At 375 °C that gas's vapour pressure is about 1e-17 Pa in rev-vdW-DF2, 1e-23 Pa in r²SCAN+rVV10, 1e-18 Pa in optB88-vdW and 1e-5 Pa in RPBE. In rev-vdW-DF2 at 50 to 225 and 325 to 650 °C the cycles leave over 1.5 units of adsorbed oxide on each nm². It's crowded by its footprint, a rough rule on which the growth can depend strongly. Near or below the simulated amounts of C* and O*, DFT's layers rebuild the face or react, so their saturation is unsure, and a real face may go on reacting.", "rev-vdW-DF2": 325.0, "r²SCAN+rVV10": 250.0, "optB88-vdW": 325.0, "RPBE": 0.0}], "agreement": {"margin": 25.0, "all methods but RPBE": {"on_each_member's_sign": {"agree": 3, "disagree": 0}, "on_each_pair's_order": {"agree": 0, "disagree": 0, "too_close_to_tell": 3}}, "all methods": {"on_each_member's_sign": {"agree": 0, "disagree": 0, "too_close_to_tell": 3}, "on_each_pair's_order": {"agree": 0, "disagree": 0, "too_close_to_tell": 3}}, "r²SCAN+rVV10 against rev-vdW-DF2": {"on_each_member's_sign": {"agree": 3, "disagree": 0}, "on_each_pair's_order": {"agree": 0, "disagree": 0, "too_close_to_tell": 3}, "mean_difference": -33.3, "mean_absolute_difference_as_percent_of_the_mean_size": 11.8, "mean_absolute_difference_in_changes_between_members_as_percent_of_their_mean_size": 100.0}, "optB88-vdW against rev-vdW-DF2": {"on_each_member's_sign": {"agree": 3, "disagree": 0}, "on_each_pair's_order": {"agree": 2, "disagree": 0, "too_close_to_tell": 1}, "mean_difference": 0.0, "mean_absolute_difference_as_percent_of_the_mean_size": 0.0, "mean_absolute_difference_in_changes_between_members_as_percent_of_their_mean_size": 0.0}, "RPBE against rev-vdW-DF2": {"on_each_member's_sign": {"agree": 0, "disagree": 0, "too_close_to_tell": 3}, "on_each_pair's_order": {"agree": 0, "disagree": 0, "too_close_to_tell": 3}, "mean_difference": -283.0, "mean_absolute_difference_as_percent_of_the_mean_size": 100.0, "mean_absolute_difference_in_changes_between_members_as_percent_of_their_mean_size": 100.0}}}]}